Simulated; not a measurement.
{"formula": "NbRh2", "space_group": "Pnma", "property": "Bader charges", "method": {"name": "r²SCAN, with Bader's analysis of the density", "program": "our DFT code", "known_error": "In our tests on over 100 crystals, our DFT code's and VASP's mean charges of an element differed by 0.01 e in the median, and by about 0.3 e at most, in perchlorates, where our DFT code's match a calculation with all the electrons."}, "notes": ["A Bader charge is not an oxidation state: in a salt it's usually smaller, and in an alloy it also counts how the atoms share the space.", "Our own script averages the atoms' charges, and gives any maximum of the density on a bond between two like atoms of a non-metal or metalloid to those atoms.", "Electrons between the atoms, as in an electride, count as an atom's unless the density has a maximum there."], "values": {"mean_charges_e": {"Nb": 1.4, "Rh": -0.7}, "mean_basin_volumes_Å3": {"Nb": 12.5, "Rh": 16.3}}, "structure": {"cell": {"a": 5.505, "b": 3.95, "c": 8.285}, "sites": [["Nb", "4c", 0.1615, 0.25, 0.1022], ["Rh", "4c", 0.1002, 0.25, 0.7618], ["Rh", "4c", 0.1446, 0.25, 0.4238]], "relaxed_in": "r²SCAN", "starting_structure": "a guess, made by putting other elements into another crystal's structure, and relaxing or resizing it with learned potentials"}, "ground_state": {"method": "r²SCAN", "program": "our DFT code", "energy_above_hull_meV_per_atom": 9, "magnetic_order": "none"}, "run_times": {"this_property": ["Our DFT code, r²SCAN single point with Bader charges (12 atoms, 500 k-points): 49 s on 4 vCPUs (Intel Xeon)."]}}